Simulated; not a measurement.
{"material": "4H SiC(11-20) on Cm AlGa₃N₄(010) [wurtzite (11-20)]", "family": "junctions of semiconductors and insulators", "design": {"substrate": "AlGa3N4", "film": "SiC 4H", "fit": 1}, "method": "One abrupt interface between two stoichiometric slabs in vacuum, at 0 K, with the film strained to the substrate. Indices are on the axes of each space group's standard setting. Each crystal was relaxed beforehand in r²SCAN+rVV10 in VASP. The learned potential PET-MAD ranked its faces and endings, and with D3 chose the arrangement, and but for magnetic metals and some other magnets set the film's thinning and inner displacements and each slab's far face, which DFT holds as they are. r²SCAN+rVV10 in our DFT code (PAW, 480 eV, dipole correction) relaxed up to 6 Å on each side of the interface, and the same atoms of each slab alone, for up to three pairs of endings. The values are those of the pair with the highest work of separation less the cost of its two cuts, which is the potential's less what the bare slabs gain in DFT. Band edges are those of the unstrained bulk crystals in HSE06, plus any spin–orbit shift from r²SCAN in VASP, lined up by the atoms' potentials in each slab's middle, and followed to the interface along any field there.", "check_against_measurements": {"summary": "The valence offsets were compared with published measurements on 103 pairs, whatever face was measured, and the conduction offsets on 40, many of them derived from measured gaps. They were 0.91 and 0.93 eV off (root mean square). Half of the valence offsets were within 0.38 eV, but 19 missed by over 1 eV, and the worst by 3.9 eV. Sorted afterwards, those with a face that is said to be made neutral by a partly filled plane, or with a warning of a field, did no better than predicting no change, and those with a gap of over 6 eV were about 1.2 eV off. The work and the dipole are unchecked. About a fifth of the library was added after this comparison: most of its magnets, ordered alloys and semimetals, every crystal of over 24 atoms, and those with Pr, Nd or a noble gas.", "properties": {"valence offset": {"bar": "missed, with a mean error in a change of 0.92 eV, against a bar of 0.35 and 1.76 for predicting no change", "least_change_taken_as_resolved": "0.95 eV"}, "conduction offset": {"bar": "missed, with a mean error in a change of 0.70 eV, against a bar of 0.35 and 1.42 for predicting no change", "least_change_taken_as_resolved": "0.95 eV"}}}, "known_limit": "Our DFT code often warns that a k-mesh, which is shifted off Γ, lacks the crystal's symmetry. For 107 bulk crystals with that warning, the HSE06 gaps were within 0.1 eV of VASP's. Its effect on the slabs is untested.", "warnings": ["AlGa₃N₄ is a small ordered cell, which stands for a crystal whose mixed atoms are usually disordered. Its gap and band edges may differ from a random one's by a few tenths of an eV.", "Nothing tests how far the two crystals would react in time, or whether this interface could be grown. Other faces, endings or oxygen contents can give very different values."], "substrate": {"formula": "AlGa3N4", "space_group": "Cm", "lattice_lengths_A": [11.642, 3.161, 5.475], "face": "(010)", "cells_in_the_ending": 1, "outer_planes_before_relaxing": "AlGa₃N₄, AlGa₃N₄ at 1.6 Å", "on_the_relaxed_bare_face": "each element's outermost atom lies at a depth of 0.0 Å for N, 0.2 Å for Ga and 0.3 Å for Al", "hse06_gap_eV": 3.73, "r2scan_rvv10_gap_without_spin_orbit_coupling_eV": 2.87, "spin_orbit_coupling_included": true, "bare_ionisation_energy_eV": 6.68, "bare_electron_affinity_eV": 2.95}, "film": {"formula": "SiC", "space_group": "P6_3mc (4H)", "lattice_lengths_A": [3.074, 3.074, 10.063], "face": "(11-20)", "cells_in_the_ending": 1, "outer_planes_before_relaxing": "Si₄C₄, Si₄C₄ at 1.5 Å", "on_the_relaxed_bare_face": "each element's outermost atom lies at a depth of 0.0 Å for C and 0.2 Å for Si", "note": "The lattice lengths are the unstrained crystal's, and the bare levels the strained film's.", "hse06_gap_eV": 3.14, "r2scan_rvv10_gap_without_spin_orbit_coupling_eV": 2.57, "spin_orbit_coupling_included": false, "bare_ionisation_energy_eV": 6.78, "bare_electron_affinity_eV": 3.64}, "fit": "1 cell of SiC(11-20) on 1 of AlGa₃N₄(010), with [1-100] along [001], in 56.3 Å² and 192 atoms; the film is strained by +2.8% and +2.1% in the plane and −0.7% along its normal", "values": {"valence_offset_eV": 1.13, "conduction_offset_eV": 0.54, "work_of_separation_J_per_m2": 4.45, "shortest_distance_across_A": 1.79, "interface_dipole_eV": 1.23, "alignment": "staggered (type II), with the lower conduction edge in AlGa₃N₄ and the higher valence edge in SiC"}, "standard_errors": {}, "definitions": {"valence_offset_eV": "The film's valence edge less the substrate's.", "conduction_offset_eV": "The film's conduction edge less the substrate's.", "work_of_separation_J_per_m2": "The energy to part the interface into two relaxed slabs, with the film still strained.", "shortest_distance_across_A": "The shortest distance between an atom of the substrate and one of the film.", "interface_dipole_eV": "How far joining raises the film's levels against the substrate's, from where a common vacuum level puts them."}, "search": ["the learned potential PET-MAD, with D3's dispersion, relaxed 32 placings, and has a work of separation of 4.47 J/m² for this one", "AlGa₃N₄ ends, before relaxing and in one cell of its face, in AlGa₃N₄, AlGa₃N₄ at 1.6 Å", "SiC ends, before relaxing and in one cell of its face, in Si₄C₄, Si₄C₄ at 1.5 Å", "AlGa₃N₄'s indices are on its ordered cell's axes, and its (010) is the (11-20) face of its parent wurtzite"], "other_endings": [], "bonding": "shortest distance across 1.79 Å (Si–N, the film's atom first); contacts within 1.17 times their covalent radii and 0.7 Å of both atoms' shortest: Si–N 7.1 per nm² at 1.79–1.84 Å, C–Ga 5.3 per nm² at 1.96 Å, C–Al 1.8 per nm² at 2.04 Å, Si–Ga 1.8 per nm² at 2.47 Å", "structure": {"cell_A": [[5.475, 0.0, 0.0], [0.001, 10.274, 0.0], [0.0, 0.0, 50.4]], "symbols": "Ga Ga Ga Al N N N N Ga Ga Ga Al N N N N Ga Ga Ga Al N N N N Ga Ga Ga Al N N N N Ga Ga Ga Al N N N N Ga Ga Ga Al N N N N Ga Ga Ga Al N N N N Ga Ga Ga Al N N N N Ga Ga Ga Al N N N N Ga Ga Ga Al N N N N Ga Ga Ga Al N N N N Ga Ga Ga Al N N N N Si Si Si Si C C C C Si Si Si Si C C C C Si Si Si Si C C C C Si Si Si Si C C C C Si Si Si Si C C C C Si Si Si Si C C C C Si Si Si Si C C C C Si Si Si Si C C C C Si Si Si Si C C C C Si Si Si Si C C C C Si Si Si Si C C C C Si Si Si Si C C C C", "substrate_atoms": 96, "positions_from_the_learned_potential_A": [[2.54, 5.03, 7.57], [1.08, 2.45, 7.58], [2.56, 10.17, 7.57], [1.09, 7.61, 7.6], [2.76, 3.22, 7.43], [0.88, 0.65, 7.32], [2.71, 8.36, 7.37], [0.9, 5.85, 7.36], [5.45, 0.0, 8.89], [3.67, 7.72, 8.9], [5.46, 5.15, 8.89], [3.66, 2.59, 8.92], [0.04, 8.32, 8.95], [3.65, 5.78, 8.93], [5.44, 3.2, 8.94], [3.65, 0.69, 8.93], [2.73, 5.14, 10.54], [0.92, 2.58, 10.54], [2.74, 0.01, 10.54], [0.92, 7.72, 10.54], [2.78, 3.17, 10.53], [0.9, 0.63, 10.51], [2.71, 8.34, 10.52], [0.91, 5.81, 10.51], [5.48, 10.27, 12.1], [3.65, 7.72, 12.1], [0.01, 5.16, 12.1], [3.65, 2.59, 12.1], [0.04, 8.31, 12.1], [3.65, 5.77, 12.1], [5.44, 3.21, 12.1], [3.66, 0.69, 12.1], [2.74, 5.14, 13.68], [0.91, 2.58, 13.68], [2.75, 0.02, 13.68], [0.92, 7.72, 13.68], [2.78, 3.17, 13.68], [0.91, 0.64, 13.68], [2.7, 8.34, 13.68], [0.92, 5.83, 13.68], [5.48, 10.27, 15.26], [3.65, 7.72, 15.26], [0.01, 5.16, 15.26], [3.65, 2.59, 15.26], [0.04, 8.31, 15.26], [3.65, 5.77, 15.26], [5.44, 3.21, 15.26], [3.66, 0.69, 15.26], [2.74, 5.14, 16.84], [0.91, 2.58, 16.84], [2.75, 0.02, 16.84], [0.92, 7.72, 16.84], [2.78, 3.17, 16.84], [0.91, 0.64, 16.84], [2.7, 8.34, 16.84], [0.92, 5.83, 16.84], [5.48, 10.27, 18.42], [3.65, 7.72, 18.42], [0.01, 5.16, 18.42], [3.65, 2.59, 18.42], [0.04, 8.31, 18.42], [3.65, 5.77, 18.42], [5.44, 3.21, 18.42], [3.66, 0.69, 18.42], [2.72, 5.14, 20.0], [0.9, 2.59, 20.0], [2.76, 0.02, 20.0], [0.94, 7.72, 19.98], [2.76, 3.18, 20.0], [0.93, 0.64, 19.99], [2.73, 8.34, 20.01], [0.91, 5.83, 20.01], [0.03, 0.0, 21.55], [3.72, 7.72, 21.56], [5.43, 5.15, 21.56], [3.62, 2.58, 21.57], [0.1, 8.32, 21.57], [3.6, 5.78, 21.61], [5.4, 3.21, 21.58], [3.69, 0.69, 21.59], [2.62, 5.13, 23.16], [0.85, 2.62, 23.16], [2.83, 0.03, 23.18], [1.02, 7.68, 23.1], [2.71, 3.19, 23.14], [1.0, 0.69, 23.07], [2.8, 8.34, 23.14], [0.8, 5.8, 23.16], [0.29, 0.02, 24.64], [3.67, 7.78, 24.74], [5.29, 5.2, 24.75], [3.47, 2.6, 24.75], [0.33, 8.35, 24.66], [3.37, 5.81, 24.84], [5.29, 3.22, 24.78], [3.68, 0.69, 24.79], [3.37, 2.62, 42.86], [3.04, 7.77, 42.85], [1.62, 0.07, 42.83], [4.79, 5.21, 42.84], [3.16, 0.88, 43.08], [3.23, 6.02, 43.08], [1.48, 8.6, 43.0], [4.94, 3.46, 43.0], [0.47, 2.75, 41.62], [0.46, 7.89, 41.62], [4.14, 0.19, 41.65], [2.26, 5.32, 41.65], [0.44, 0.85, 41.61], [0.48, 5.99, 41.62], [4.16, 8.55, 41.61], [2.24, 3.41, 41.62], [3.2, 2.74, 40.05], [3.2, 7.88, 40.04], [1.4, 0.17, 40.04], [5.01, 5.31, 40.04], [3.21, 0.82, 40.07], [3.19, 5.96, 40.07], [1.39, 8.52, 40.06], [5.02, 3.39, 40.05], [0.46, 2.74, 38.53], [0.48, 7.88, 38.54], [4.13, 0.17, 38.54], [2.27, 5.31, 38.54], [0.46, 0.82, 38.54], [0.46, 5.96, 38.53], [4.14, 8.52, 38.54], [2.27, 3.39, 38.54], [3.19, 2.74, 37.01], [3.21, 7.88, 37.01], [1.39, 0.17, 37.01], [5.01, 5.31, 37.01], [3.2, 0.82, 37.01], [3.2, 5.95, 37.01], [1.4, 8.51, 37.01], [5.0, 3.38, 37.01], [0.46, 2.74, 35.49], [0.47, 7.88, 35.49], [4.13, 0.17, 35.49], [2.28, 5.31, 35.49], [0.46, 0.82, 35.49], [0.46, 5.95, 35.49], [4.14, 8.51, 35.49], [2.26, 3.38, 35.49], [3.19, 2.74, 33.96], [3.21, 7.88, 33.96], [1.39, 0.17, 33.96], [5.01, 5.31, 33.96], [3.2, 0.82, 33.96], [3.2, 5.95, 33.96], [1.4, 8.51, 33.96], [5.0, 3.38, 33.96], [0.46, 2.74, 32.44], [0.47, 7.88, 32.43], [4.13, 0.17, 32.44], [2.28, 5.31, 32.44], [0.46, 0.82, 32.44], [0.46, 5.95, 32.44], [4.14, 8.51, 32.43], [2.26, 3.38, 32.44], [3.2, 2.74, 30.91], [3.2, 7.87, 30.92], [1.38, 0.17, 30.91], [5.02, 5.3, 30.91], [3.19, 0.82, 30.92], [3.21, 5.95, 30.92], [1.39, 8.51, 30.91], [5.01, 3.38, 30.9], [0.47, 2.73, 29.37], [0.45, 7.87, 29.38], [4.11, 0.17, 29.4], [2.31, 5.29, 29.38], [0.45, 0.81, 29.4], [0.49, 5.95, 29.4], [4.11, 8.51, 29.42], [2.28, 3.38, 29.38], [3.22, 2.75, 27.84], [3.15, 7.85, 27.91], [1.36, 0.16, 27.86], [5.1, 5.29, 27.85], [3.15, 0.83, 27.89], [3.27, 5.93, 27.86], [1.36, 8.51, 27.83], [5.06, 3.37, 27.82], [0.57, 2.69, 26.31], [0.34, 7.84, 26.36], [4.06, 0.15, 26.44], [2.41, 5.27, 26.31], [0.39, 0.81, 26.43], [0.62, 5.96, 26.38], [4.05, 8.53, 26.51], [2.36, 3.35, 26.29]], "relaxed_positions_A": [[2.54, 5.03, 7.57], [1.08, 2.45, 7.58], [2.56, 10.17, 7.57], [1.09, 7.61, 7.6], [2.76, 3.22, 7.43], [0.88, 0.65, 7.32], [2.71, 8.36, 7.37], [0.9, 5.85, 7.36], [5.45, 0.0, 8.89], [3.67, 7.72, 8.9], [5.46, 5.15, 8.89], [3.66, 2.59, 8.92], [0.04, 8.32, 8.95], [3.65, 5.78, 8.93], [5.44, 3.2, 8.94], [3.65, 0.69, 8.93], [2.73, 5.14, 10.54], [0.92, 2.58, 10.54], [2.74, 0.01, 10.54], [0.92, 7.72, 10.54], [2.78, 3.17, 10.53], [0.9, 0.63, 10.51], [2.71, 8.34, 10.52], [0.91, 5.81, 10.51], [5.48, 10.27, 12.1], [3.65, 7.72, 12.1], [0.01, 5.16, 12.1], [3.65, 2.59, 12.1], [0.04, 8.31, 12.1], [3.65, 5.77, 12.1], [5.44, 3.21, 12.1], [3.66, 0.69, 12.1], [2.74, 5.14, 13.68], [0.91, 2.58, 13.68], [2.75, 0.02, 13.68], [0.92, 7.72, 13.68], [2.78, 3.17, 13.68], [0.91, 0.64, 13.68], [2.7, 8.34, 13.68], [0.92, 5.83, 13.68], [5.48, 10.27, 15.26], [3.65, 7.72, 15.26], [0.01, 5.16, 15.26], [3.65, 2.59, 15.26], [0.04, 8.31, 15.26], [3.65, 5.77, 15.26], [5.44, 3.21, 15.26], [3.66, 0.69, 15.26], [2.74, 5.14, 16.84], [0.91, 2.58, 16.84], [2.75, 0.02, 16.84], [0.92, 7.72, 16.84], [2.78, 3.17, 16.84], [0.91, 0.64, 16.84], [2.7, 8.34, 16.84], [0.92, 5.83, 16.84], [5.48, 10.27, 18.42], [3.65, 7.72, 18.42], [0.01, 5.16, 18.42], [3.65, 2.59, 18.42], [0.04, 8.31, 18.42], [3.65, 5.77, 18.42], [5.44, 3.21, 18.42], [3.66, 0.69, 18.42], [2.72, 5.14, 20.0], [0.9, 2.58, 20.01], [2.76, 0.02, 20.01], [0.94, 7.72, 19.99], [2.76, 3.18, 20.0], [0.93, 0.64, 19.98], [2.73, 8.34, 20.01], [0.9, 5.82, 20.01], [0.03, 0.0, 21.56], [3.72, 7.72, 21.57], [5.43, 5.15, 21.57], [3.62, 2.59, 21.58], [0.1, 8.32, 21.57], [3.6, 5.78, 21.61], [5.4, 3.21, 21.58], [3.69, 0.69, 21.59], [2.63, 5.14, 23.18], [0.85, 2.62, 23.18], [2.82, 0.03, 23.19], [1.02, 7.69, 23.11], [2.71, 3.19, 23.13], [1.0, 0.69, 23.07], [2.81, 8.35, 23.14], [0.8, 5.8, 23.16], [0.28, 0.03, 24.65], [3.68, 7.78, 24.76], [5.29, 5.21, 24.77], [3.47, 2.61, 24.77], [0.33, 8.36, 24.65], [3.37, 5.81, 24.85], [5.29, 3.23, 24.78], [3.7, 0.7, 24.78], [3.38, 2.62, 42.88], [3.04, 7.77, 42.88], [1.62, 0.07, 42.85], [4.79, 5.21, 42.86], [3.17, 0.88, 43.1], [3.23, 6.03, 43.1], [1.48, 8.6, 43.02], [4.94, 3.46, 43.02], [0.47, 2.76, 41.64], [0.46, 7.89, 41.64], [4.14, 0.19, 41.67], [2.26, 5.33, 41.68], [0.45, 0.85, 41.63], [0.48, 5.99, 41.64], [4.16, 8.56, 41.63], [2.24, 3.41, 41.64], [3.2, 2.75, 40.07], [3.21, 7.88, 40.06], [1.4, 0.18, 40.06], [5.01, 5.31, 40.06], [3.21, 0.82, 40.09], [3.19, 5.96, 40.09], [1.39, 8.52, 40.08], [5.02, 3.39, 40.08], [0.46, 2.75, 38.56], [0.48, 7.88, 38.56], [4.13, 0.18, 38.56], [2.28, 5.32, 38.56], [0.46, 0.83, 38.56], [0.47, 5.96, 38.55], [4.14, 8.52, 38.56], [2.27, 3.39, 38.56], [3.19, 2.74, 37.04], [3.21, 7.88, 37.03], [1.39, 0.17, 37.03], [5.01, 5.31, 37.03], [3.2, 0.82, 37.03], [3.2, 5.95, 37.03], [1.4, 8.52, 37.03], [5.0, 3.38, 37.04], [0.46, 2.74, 35.51], [0.48, 7.88, 35.51], [4.13, 0.17, 35.51], [2.28, 5.31, 35.51], [0.46, 0.82, 35.51], [0.47, 5.95, 35.51], [4.14, 8.52, 35.51], [2.27, 3.38, 35.51], [3.19, 2.74, 33.98], [3.21, 7.88, 33.98], [1.39, 0.17, 33.98], [5.01, 5.31, 33.98], [3.2, 0.82, 33.98], [3.2, 5.95, 33.98], [1.4, 8.52, 33.98], [5.0, 3.38, 33.98], [0.46, 2.74, 32.46], [0.48, 7.88, 32.46], [4.13, 0.17, 32.46], [2.28, 5.31, 32.46], [0.46, 0.82, 32.46], [0.47, 5.95, 32.46], [4.14, 8.52, 32.46], [2.27, 3.38, 32.46], [3.2, 2.74, 30.93], [3.21, 7.87, 30.94], [1.38, 0.17, 30.93], [5.03, 5.31, 30.93], [3.19, 0.82, 30.94], [3.21, 5.95, 30.93], [1.39, 8.52, 30.92], [5.01, 3.38, 30.92], [0.47, 2.73, 29.38], [0.45, 7.87, 29.4], [4.11, 0.17, 29.41], [2.31, 5.3, 29.39], [0.45, 0.81, 29.41], [0.5, 5.95, 29.41], [4.11, 8.51, 29.43], [2.29, 3.38, 29.39], [3.22, 2.75, 27.85], [3.15, 7.86, 27.93], [1.36, 0.16, 27.87], [5.1, 5.3, 27.86], [3.15, 0.84, 27.9], [3.27, 5.94, 27.86], [1.36, 8.52, 27.84], [5.05, 3.38, 27.82], [0.57, 2.7, 26.32], [0.35, 7.85, 26.37], [4.06, 0.15, 26.45], [2.4, 5.28, 26.32], [0.39, 0.83, 26.44], [0.62, 5.97, 26.38], [4.06, 8.54, 26.52], [2.35, 3.36, 26.3]], "largest_force_eV_per_A": 0.063}, "run_times": ["structure search with the learned potential PET-MAD and D3 (192 atoms): 726 s on 16 vCPUs (AMD EPYC).", "r²SCAN+rVV10 potentials and edges of a bulk crystal in our DFT code, 2 runs (8 atoms): 8 to 9 s each on 16 vCPUs (AMD EPYC, Intel Xeon).", "HSE06 band edges of a bulk crystal in our DFT code, 2 runs (8 atoms): 6 to 14 s each on 16 vCPUs (AMD EPYC, Intel Xeon).", "r²SCAN+rVV10 relaxation of a slab in our DFT code, 3 runs (96 to 192 atoms): 64 to 391 s each on 16 vCPUs (AMD EPYC).", "r²SCAN+rVV10 single point of a slab in our DFT code, 3 runs (96 to 192 atoms): 27 to 124 s each on 16 vCPUs (AMD EPYC)."]}